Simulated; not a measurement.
{"series": "Adsorption of the methylaluminium chlorides on Si(100)-(2×1), with one Cl on each dimer atom, beyond DFT", "what_changes": "the number of Cl", "about": "These values are gathered from the members' own records, and the series may have further members that aren't given here. A pair of members is compared in the methods that have both. The methods disagree on it if two put it in opposite orders, each by more than any stated margin, and it's otherwise too close to tell if one is within that margin. Signs are counted likewise. A percentage is null where the mean size is within the margin. Agreement between methods doesn't show that they're right.", "quantities": [{"quantity": "adsorption energy, in eV", "methods_and_checks": ["Plane-wave PAW DFT, with one adsorbate in a periodic slab's cell. A learned potential proposed the poses, r²SCAN+rVV10 relaxed the best, and the other functionals took its lowest structure, which they relaxed again on metals and left as it was elsewhere, so another form may be lower in them. Each value is for the lowest structure found in which the adsorbate stays whole, counted from the clean slab and the free adsorbate, and is negative for binding. A member that reacted in every start, or in effect in its lowest structure, is missing. Reactions weren't searched for and no barrier was calculated, so a member with no remark on a lower product may be only metastable too. Members can also differ in their cell, as each one's coverage shows, and unlike surfaces in their slab's thickness and in how fully they're ended. The methods beyond DFT are single points on r²SCAN+rVV10's structures. The RPA takes the whole slab and PBEsol's orbitals, and rSE adds renormalised single excitations. A CCSD(T)-corrected value is RPA+rSE's on the slab, or failing that r²SCAN+rVV10's, plus CCSD(T)'s difference from it on a capped cluster."], "members": [{"member": "AlMe3", "note": "0.8 per nm²; no bond to the surface; counted from the monomer, though its vapour can be largely dimers; the search also met a lower product of a reaction, at -1.43 eV in r²SCAN+rVV10; in r²SCAN+rVV10 its class is unchecked against measurements; in CCSD(T) its class is unchecked against measurements", "CCSD(T)-corrected": -0.36, "RPA+rSE": -0.38, "RPA": -0.28, "r²SCAN+rVV10": -0.38, "rev-vdW-DF2": -0.34, "RPBE-D3": -0.31, "HSE06-D3": -0.43, "ωB97M-V": -0.42}, {"member": "AlMe2Cl", "note": "0.8 per nm²; Al partly bonded to the surface's Cl at 2.84 Å; counted from the monomer, though its vapour can be largely dimers; the search also met a lower product of a reaction, at -1.24 eV in r²SCAN+rVV10; in r²SCAN+rVV10 its class is unchecked against measurements; in CCSD(T) its class is unchecked against measurements", "CCSD(T)-corrected": -0.39, "RPA+rSE": -0.4, "RPA": -0.3, "r²SCAN+rVV10": -0.4, "rev-vdW-DF2": -0.36, "RPBE-D3": -0.31, "HSE06-D3": -0.46, "ωB97M-V": -0.44}, {"member": "AlCl3", "note": "0.8 per nm²; Al bonded to the surface's Cl at 2.56 Å; counted from the monomer, though its vapour can be largely dimers; in r²SCAN+rVV10 its class is unchecked against measurements; in CCSD(T) its class is unchecked against measurements", "CCSD(T)-corrected": -0.46, "RPA+rSE": -0.48, "RPA": -0.35, "r²SCAN+rVV10": -0.48, "rev-vdW-DF2": -0.41, "RPBE-D3": -0.33, "HSE06-D3": -0.57, "ωB97M-V": -0.5}], "agreement": {"margin": 0.05, "all methods": {"on_each_member's_sign": {"agree": 3, "disagree": 0}, "on_each_pair's_order": {"agree": 0, "disagree": 0, "too_close_to_tell": 3}}, "RPA+rSE against CCSD(T)-corrected": {"on_each_member's_sign": {"agree": 3, "disagree": 0}, "on_each_pair's_order": {"agree": 2, "disagree": 0, "too_close_to_tell": 1}, "mean_difference": -0.0167, "mean_absolute_difference_as_percent_of_the_mean_size": 4.1, "mean_absolute_difference_in_changes_between_members_as_percent_of_their_mean_size": 10.0}, "RPA against CCSD(T)-corrected": {"on_each_member's_sign": {"agree": 3, "disagree": 0}, "on_each_pair's_order": {"agree": 1, "disagree": 0, "too_close_to_tell": 2}, "mean_difference": 0.0933, "mean_absolute_difference_as_percent_of_the_mean_size": 23.1, "mean_absolute_difference_in_changes_between_members_as_percent_of_their_mean_size": 30.0}, "r²SCAN+rVV10 against CCSD(T)-corrected": {"on_each_member's_sign": {"agree": 3, "disagree": 0}, "on_each_pair's_order": {"agree": 2, "disagree": 0, "too_close_to_tell": 1}, "mean_difference": -0.0167, "mean_absolute_difference_as_percent_of_the_mean_size": 4.1, "mean_absolute_difference_in_changes_between_members_as_percent_of_their_mean_size": 10.0}, "rev-vdW-DF2 against CCSD(T)-corrected": {"on_each_member's_sign": {"agree": 3, "disagree": 0}, "on_each_pair's_order": {"agree": 1, "disagree": 0, "too_close_to_tell": 2}, "mean_difference": 0.0333, "mean_absolute_difference_as_percent_of_the_mean_size": 8.3, "mean_absolute_difference_in_changes_between_members_as_percent_of_their_mean_size": 30.0}, "RPBE-D3 against CCSD(T)-corrected": {"on_each_member's_sign": {"agree": 3, "disagree": 0}, "on_each_pair's_order": {"agree": 0, "disagree": 0, "too_close_to_tell": 3}, "mean_difference": 0.0867, "mean_absolute_difference_as_percent_of_the_mean_size": 21.5, "mean_absolute_difference_in_changes_between_members_as_percent_of_their_mean_size": 80.0}, "HSE06-D3 against CCSD(T)-corrected": {"on_each_member's_sign": {"agree": 3, "disagree": 0}, "on_each_pair's_order": {"agree": 2, "disagree": 0, "too_close_to_tell": 1}, "mean_difference": -0.0833, "mean_absolute_difference_as_percent_of_the_mean_size": 20.7, "mean_absolute_difference_in_changes_between_members_as_percent_of_their_mean_size": 40.0}, "ωB97M-V against CCSD(T)-corrected": {"on_each_member's_sign": {"agree": 3, "disagree": 0}, "on_each_pair's_order": {"agree": 2, "disagree": 0, "too_close_to_tell": 1}, "mean_difference": -0.05, "mean_absolute_difference_as_percent_of_the_mean_size": 12.4, "mean_absolute_difference_in_changes_between_members_as_percent_of_their_mean_size": 20.0}}}]}